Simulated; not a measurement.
{"material": "P4/nmm NaMgAs(001) on I4/mmm Ca₂ZnN₂(001)", "family": "junctions of semiconductors and insulators", "design": {"substrate": "Ca2ZnN2", "film": "NaMgAs", "fit": 1}, "method": "One abrupt interface between two stoichiometric slabs in vacuum, at 0 K, with the film strained to the substrate. Indices are on the axes of each space group's standard setting. Each crystal was relaxed beforehand in r²SCAN+rVV10 in VASP. The learned potential PET-MAD ranked its faces and endings, and with D3 chose the arrangement, and but for magnetic metals and some other magnets set the film's thinning and inner displacements and each slab's far face, which DFT holds as they are. r²SCAN+rVV10 in our DFT code (PAW, 480 eV, dipole correction) relaxed up to 6 Å on each side of the interface, and the same atoms of each slab alone, for up to three pairs of endings. The values are those of the pair with the highest work of separation less the cost of its two cuts, which is the potential's less what the bare slabs gain in DFT. Band edges are those of the unstrained bulk crystals in HSE06, plus any spin–orbit shift from r²SCAN in VASP, lined up by the atoms' potentials in each slab's middle, and followed to the interface along any field there.", "check_against_measurements": {"summary": "The valence offsets were compared with published measurements on 103 pairs, whatever face was measured, and the conduction offsets on 40, many of them derived from measured gaps. They were 0.91 and 0.93 eV off (root mean square). Half of the valence offsets were within 0.38 eV, but 19 missed by over 1 eV, and the worst by 3.9 eV. Sorted afterwards, those with a face that is said to be made neutral by a partly filled plane, or with a warning of a field, did no better than predicting no change, and those with a gap of over 6 eV were about 1.2 eV off. The work and the dipole are unchecked. About a fifth of the library was added after this comparison: most of its magnets, ordered alloys and semimetals, every crystal of over 24 atoms, and those with Pr, Nd or a noble gas.", "properties": {"valence offset": {"bar": "missed, with a mean error in a change of 0.92 eV, against a bar of 0.35 and 1.76 for predicting no change", "least_change_taken_as_resolved": "0.95 eV"}, "conduction offset": {"bar": "missed, with a mean error in a change of 0.70 eV, against a bar of 0.35 and 1.42 for predicting no change", "least_change_taken_as_resolved": "0.95 eV"}}}, "known_limit": "Our DFT code often warns that a k-mesh, which is shifted off Γ, lacks the crystal's symmetry. For 107 bulk crystals with that warning, the HSE06 gaps were within 0.1 eV of VASP's. Its effect on the slabs is untested.", "warnings": ["Nothing tests how far the two crystals would react in time, or whether this interface could be grown. Other faces, endings or oxygen contents can give very different values."], "caution": "Some of these results are doubtful; see the notes after them.", "substrate": {"formula": "Ca2ZnN2", "space_group": "I4/mmm", "lattice_lengths_A": [3.563, 3.563, 12.53], "face": "(001)", "cells_in_the_ending": 1, "outer_planes_before_relaxing": "CaN, Zn at 2.0 Å", "on_the_relaxed_bare_face": "each element's outermost atom lies at a depth of 0.0 Å for Ca, 0.2 Å for N and 2.0 Å for Zn", "hse06_gap_eV": 1.6, "r2scan_rvv10_gap_without_spin_orbit_coupling_eV": 0.94, "spin_orbit_coupling_included": true, "bare_ionisation_energy_eV": 2.53, "bare_electron_affinity_eV": 0.93}, "film": {"formula": "NaMgAs", "space_group": "P4/nmm", "lattice_lengths_A": [4.365, 4.365, 7.084], "face": "(001)", "cells_in_the_ending": 1, "outer_planes_before_relaxing": "Na, As at 1.0 Å, Mg₂ at 2.6 Å", "on_the_relaxed_bare_face": "each element's outermost atom lies at a depth of 0.0 Å for Na, 0.9 Å for As and 2.4 Å for Mg", "note": "The lattice lengths are the unstrained crystal's, and the bare levels the strained film's.", "hse06_gap_eV": 1.76, "r2scan_rvv10_gap_without_spin_orbit_coupling_eV": 1.73, "spin_orbit_coupling_included": true, "bare_ionisation_energy_eV": 3.38, "bare_electron_affinity_eV": 1.62}, "fit": "5 cells of NaMgAs(001) on 8 of Ca₂ZnN₂(001), with [2-10] along [1-10], in 101.6 Å² and 250 atoms; the film is strained by +3.2% and +3.2% in the plane and −1.7% along its normal", "values": {"valence_offset_eV": -0.56, "conduction_offset_eV": -0.41, "work_of_separation_J_per_m2": 0.56, "shortest_distance_across_A": 2.37, "interface_dipole_eV": 0.28, "alignment": "staggered (type II), with the lower conduction edge in NaMgAs and the higher valence edge in Ca₂ZnN₂"}, "standard_errors": {}, "definitions": {"valence_offset_eV": "The film's valence edge less the substrate's.", "conduction_offset_eV": "The film's conduction edge less the substrate's.", "work_of_separation_J_per_m2": "The energy to part the interface into two relaxed slabs, with the film still strained.", "shortest_distance_across_A": "The shortest distance between an atom of the substrate and one of the film.", "interface_dipole_eV": "How far joining raises the film's levels against the substrate's, from where a common vacuum level puts them."}, "search": ["the learned potential PET-MAD, with D3's dispersion, relaxed 32 placings, and has a work of separation of 0.62 J/m² for this one", "Ca₂ZnN₂ ends, before relaxing and in one cell of its face, in CaN, Zn at 2.0 Å", "NaMgAs ends, before relaxing and in one cell of its face, in Na, As at 1.0 Å, Mg₂ at 2.6 Å"], "other_endings": [], "bonding": "shortest distance across 2.37 Å (Na–N, the film's atom first); contacts within 1.17 times their covalent radii and 0.7 Å of both atoms' shortest: Na–N 4.9 per nm² at 2.37–2.40 Å, Na–Ca 2.0 per nm² at 2.88–3.05 Å, As–Ca 3.0 per nm² at 3.33–3.38 Å", "structure": {"cell_A": [[7.127, 7.127, 0.0], [-7.127, 7.127, 0.0], [0.0, 0.0, 57.6]], "symbols": "Ca N Zn N Ca Ca N Zn N Ca Ca N Zn N Ca Ca N Zn N Ca Ca N Zn N Ca Ca N Zn N Ca Ca N Zn N Ca Ca N Zn N Ca Ca N Zn N Ca Ca N Zn N Ca Ca N Zn N Ca Ca N Zn N Ca Ca N Zn N Ca Ca N Zn N Ca Ca N Zn N Ca Ca N Zn N Ca Ca N Zn N Ca Ca N Zn N Ca Ca N Zn N Ca Ca N Zn N Ca Ca N Zn N Ca Ca N Zn N Ca Ca N Zn N Ca Ca N Zn N Ca Ca N Zn N Ca Ca N Zn N Ca Ca N Zn N Ca Ca N Zn N Ca Ca N Zn N Ca Ca N Zn N Ca Ca N Zn N Ca Ca N Zn N Ca Na As Mg Mg As Na Na As Mg Mg As Na Na As Mg Mg As Na Na As Mg Mg As Na Na As Mg Mg As Na Na As Mg Mg As Na Na As Mg Mg As Na Na As Mg Mg As Na Na As Mg Mg As Na Na As Mg Mg As Na Na As Mg Mg As Na Na As Mg Mg As Na Na As Mg Mg As Na Na As Mg Mg As Na Na As Mg Mg As Na", "substrate_atoms": 160, "positions_from_the_learned_potential_A": [[-3.56, 3.56, 6.88], [-1.78, 5.35, 7.13], [-1.78, 5.35, 8.95], [-1.78, 5.34, 10.77], [3.56, 10.69, 10.97], [-1.78, 5.34, 13.14], [-0.0, 7.13, 13.35], [3.56, 10.69, 15.18], [-3.56, 3.56, 17.01], [-1.78, 5.34, 17.22], [3.56, 10.69, 19.41], [-1.78, 5.34, 19.62], [-1.78, 5.34, 21.45], [-1.78, 5.34, 23.27], [3.56, 10.69, 23.48], [-1.77, 5.34, 25.66], [0.0, 7.13, 25.8], [-3.55, 3.58, 27.77], [-3.55, 3.6, 29.61], [-1.6, 5.37, 29.77], [-3.56, 7.13, 6.88], [-1.78, 8.91, 7.13], [-1.78, 8.91, 8.95], [-1.78, 8.91, 10.77], [-3.56, 7.13, 10.97], [-1.78, 8.91, 13.14], [-0.0, 10.69, 13.35], [-3.56, 7.13, 15.18], [-3.56, 7.13, 17.01], [-1.78, 8.91, 17.22], [-3.56, 7.13, 19.41], [-1.78, 8.91, 19.62], [-1.78, 8.91, 21.45], [-1.78, 8.91, 23.27], [-3.56, 7.13, 23.48], [-1.77, 8.91, 25.61], [0.0, 10.7, 25.77], [-3.5, 7.1, 27.7], [-3.43, 7.13, 29.53], [-1.68, 8.99, 29.44], [0.0, 0.0, 6.88], [1.78, 1.78, 7.13], [1.78, 1.78, 8.95], [-5.34, 8.91, 10.77], [0.0, 14.25, 10.97], [1.78, 1.78, 13.14], [3.56, 3.56, 13.35], [0.0, 0.0, 15.18], [0.0, 0.0, 17.01], [1.78, 1.78, 17.22], [0.0, 0.0, 19.41], [1.78, 1.78, 19.62], [1.78, 1.78, 21.45], [1.78, 1.78, 23.27], [0.0, 0.0, 23.48], [-5.35, 8.9, 25.66], [3.56, 3.57, 25.76], [-0.03, 14.22, 27.75], [-0.01, 14.2, 29.59], [-5.23, 8.8, 29.78], [0.0, 3.56, 6.88], [1.78, 5.35, 7.13], [1.78, 5.35, 8.95], [1.78, 5.34, 10.77], [0.0, 3.56, 10.97], [1.78, 5.34, 13.14], [3.56, 7.13, 13.35], [-0.0, 3.56, 15.18], [0.0, 3.56, 17.01], [1.78, 5.34, 17.22], [-0.0, 3.56, 19.41], [1.78, 5.34, 19.62], [1.78, 5.34, 21.45], [1.78, 5.34, 23.27], [0.0, 3.56, 23.48], [1.78, 5.34, 25.65], [3.56, 7.13, 25.93], [0.04, 3.5, 27.77], [0.07, 3.49, 29.61], [1.81, 5.26, 29.76], [0.0, 7.13, 6.88], [1.78, 8.91, 7.13], [1.78, 8.91, 8.95], [1.78, 8.91, 10.77], [0.0, 7.13, 10.97], [1.78, 8.91, 13.14], [3.56, 10.69, 13.35], [-0.0, 7.13, 15.18], [0.0, 7.13, 17.01], [1.78, 8.91, 17.22], [-0.0, 7.13, 19.41], [1.78, 8.91, 19.62], [1.78, 8.91, 21.45], [1.78, 8.91, 23.27], [-0.0, 7.13, 23.48], [1.79, 8.91, 25.65], [-3.56, 3.57, 25.93], [0.06, 7.13, 27.61], [0.05, 7.16, 29.42], [1.64, 9.03, 29.82], [0.0, 10.69, 6.88], [-5.35, 5.35, 7.13], [-5.34, 5.35, 8.95], [-5.34, 5.34, 10.77], [0.0, 10.69, 10.97], [1.78, 12.47, 13.14], [-3.56, 7.13, 13.35], [-0.0, 10.69, 15.18], [0.0, 10.69, 17.01], [1.78, 12.47, 17.22], [-0.0, 10.69, 19.41], [1.78, 12.47, 19.62], [1.78, 12.47, 21.45], [-5.34, 5.34, 23.27], [-0.0, 10.69, 23.48], [-5.34, 5.35, 25.65], [-3.56, 7.12, 25.88], [0.02, 10.76, 27.57], [-0.01, 10.75, 29.36], [-5.34, 5.35, 29.78], [3.56, 3.56, 6.88], [5.34, 5.35, 7.13], [5.35, 5.35, 8.95], [-1.78, 12.47, 10.77], [-3.56, 10.69, 10.97], [5.34, 5.34, 13.14], [7.13, 7.13, 13.35], [3.56, 3.56, 15.18], [3.56, 3.56, 17.01], [5.34, 5.34, 17.22], [3.56, 3.56, 19.41], [5.34, 5.34, 19.62], [5.34, 5.34, 21.45], [5.34, 5.34, 23.27], [3.56, 3.56, 23.48], [5.34, 5.35, 25.64], [-0.0, 14.25, 25.92], [3.54, 3.54, 27.56], [-3.57, 10.61, 29.35], [-1.92, 12.31, 29.78], [3.56, 7.13, 6.88], [-1.78, 1.78, 7.13], [-1.78, 1.78, 8.95], [-1.78, 1.78, 10.77], [3.56, 7.13, 10.97], [5.34, 8.91, 13.14], [-0.0, 3.56, 13.35], [3.56, 7.13, 15.18], [3.56, 7.13, 17.01], [5.34, 8.91, 17.22], [3.56, 7.13, 19.41], [5.34, 8.91, 19.62], [5.34, 8.91, 21.45], [-1.78, 1.78, 23.27], [3.56, 7.13, 23.48], [5.34, 8.91, 25.69], [0.0, 3.56, 25.94], [3.52, 7.13, 27.76], [3.52, 7.09, 29.6], [5.3, 8.85, 29.83], [0.78, 10.08, 50.72], [-2.07, 8.66, 49.81], [-1.36, 10.79, 48.32], [0.07, 7.94, 48.32], [0.78, 10.08, 46.86], [-2.06, 8.65, 45.83], [0.79, 10.08, 43.96], [-2.06, 8.65, 42.9], [-1.35, 10.79, 41.41], [0.08, 7.94, 41.41], [0.79, 10.08, 39.92], [-2.06, 8.65, 38.87], [0.79, 10.08, 36.99], [-2.04, 8.73, 35.87], [-1.33, 10.79, 34.24], [0.06, 7.96, 34.33], [0.91, 10.06, 32.89], [-2.65, 7.6, 31.75], [5.06, 8.66, 50.72], [2.21, 7.23, 49.81], [2.92, 9.37, 48.32], [4.34, 6.52, 48.32], [5.06, 8.66, 46.86], [2.21, 7.23, 45.83], [5.07, 8.65, 43.96], [2.21, 7.23, 42.9], [2.93, 9.37, 41.41], [4.35, 6.52, 41.41], [5.07, 8.65, 39.92], [2.21, 7.23, 38.87], [5.07, 8.65, 36.99], [2.17, 7.22, 35.94], [2.89, 9.35, 34.55], [4.37, 6.47, 34.55], [5.12, 8.7, 33.13], [2.98, 7.19, 31.92], [-0.64, 5.81, 50.72], [-3.5, 4.38, 49.81], [-2.79, 6.52, 48.32], [-1.36, 3.67, 48.32], [-0.65, 5.81, 46.86], [-3.49, 4.38, 45.83], [-0.64, 5.8, 43.96], [-3.49, 4.38, 42.9], [-2.77, 6.52, 41.41], [-1.35, 3.66, 41.41], [-0.64, 5.8, 39.92], [-3.49, 4.38, 38.87], [-0.64, 5.8, 36.99], [-3.54, 4.38, 36.01], [-2.82, 6.52, 34.58], [-1.38, 3.71, 34.62], [-0.76, 5.75, 33.0], [-3.46, 3.89, 31.99], [3.63, 4.38, 50.72], [0.78, 2.95, 49.81], [1.49, 5.09, 48.32], [-4.21, 9.37, 48.32], [3.63, 4.38, 46.86], [0.79, 2.95, 45.83], [3.64, 4.38, 43.96], [0.79, 2.95, 42.9], [1.5, 5.09, 41.41], [-4.2, 9.37, 41.41], [3.64, 4.38, 39.92], [0.79, 2.95, 38.87], [3.64, 4.38, 36.99], [0.83, 3.04, 35.97], [1.5, 5.14, 34.41], [-4.19, 9.45, 34.4], [3.61, 4.47, 32.88], [0.29, 3.25, 31.99], [-4.92, 7.23, 50.72], [-0.64, 12.93, 49.81], [0.07, 0.82, 48.32], [1.49, 12.22, 48.32], [-4.92, 7.23, 46.86], [-0.64, 12.93, 45.83], [-4.91, 7.23, 43.96], [-0.64, 12.93, 42.9], [0.08, 0.81, 41.41], [1.5, 12.22, 41.41], [-4.91, 7.23, 39.92], [-0.64, 12.93, 38.87], [-4.91, 7.23, 36.99], [-0.63, 12.87, 35.94], [0.1, 0.86, 34.65], [1.48, 12.18, 34.44], [-4.99, 7.26, 33.1], [-0.32, 13.78, 31.89]], "relaxed_positions_A": [[-3.56, 3.56, 6.88], [-1.78, 5.35, 7.13], [-1.78, 5.35, 8.95], [-1.78, 5.34, 10.77], [3.56, 10.69, 10.97], [-1.78, 5.34, 13.14], [0.0, 7.13, 13.35], [3.56, 10.69, 15.18], [-3.56, 3.56, 17.01], [-1.78, 5.34, 17.22], [3.56, 10.69, 19.41], [-1.78, 5.34, 19.62], [-1.78, 5.34, 21.45], [-1.78, 5.34, 23.27], [3.56, 10.69, 23.48], [-1.77, 5.34, 25.67], [0.01, 7.12, 25.81], [-3.55, 3.59, 27.77], [-3.55, 3.6, 29.61], [-1.61, 5.38, 29.76], [-3.56, 7.13, 6.88], [-1.78, 8.91, 7.13], [-1.78, 8.91, 8.95], [-1.78, 8.91, 10.77], [-3.56, 7.13, 10.97], [-1.78, 8.91, 13.14], [0.0, 10.69, 13.35], [-3.56, 7.13, 15.18], [-3.56, 7.13, 17.01], [-1.78, 8.91, 17.22], [-3.56, 7.13, 19.41], [-1.78, 8.91, 19.62], [-1.78, 8.91, 21.45], [-1.78, 8.91, 23.27], [-3.56, 7.13, 23.48], [-1.77, 8.91, 25.62], [0.01, 10.69, 25.78], [-3.5, 7.1, 27.71], [-3.44, 7.14, 29.54], [-1.68, 9.0, 29.46], [0.0, 0.0, 6.88], [1.78, 1.78, 7.13], [1.78, 1.78, 8.95], [-5.34, 8.91, 10.77], [0.0, 14.25, 10.97], [1.78, 1.78, 13.14], [3.56, 3.56, 13.35], [0.0, 0.0, 15.18], [0.0, 0.0, 17.01], [1.78, 1.78, 17.22], [0.0, 0.0, 19.41], [1.78, 1.78, 19.62], [1.78, 1.78, 21.45], [1.78, 1.78, 23.27], [0.0, 0.0, 23.48], [-5.35, 8.89, 25.66], [3.56, 3.56, 25.77], [-0.03, 14.22, 27.76], [-0.01, 14.2, 29.6], [-5.23, 8.81, 29.77], [0.0, 3.56, 6.88], [1.78, 5.35, 7.13], [1.78, 5.35, 8.95], [1.78, 5.34, 10.77], [0.0, 3.56, 10.97], [1.78, 5.34, 13.14], [3.56, 7.13, 13.35], [0.0, 3.56, 15.18], [0.0, 3.56, 17.01], [1.78, 5.34, 17.22], [0.0, 3.56, 19.41], [1.78, 5.34, 19.62], [1.78, 5.34, 21.45], [1.78, 5.34, 23.27], [0.0, 3.56, 23.48], [1.78, 5.34, 25.65], [3.56, 7.13, 25.94], [0.04, 3.5, 27.77], [0.06, 3.5, 29.61], [1.81, 5.27, 29.76], [0.0, 7.13, 6.88], [1.78, 8.91, 7.13], [1.78, 8.91, 8.95], [1.78, 8.91, 10.77], [0.0, 7.13, 10.97], [1.78, 8.91, 13.14], [3.56, 10.69, 13.35], [0.0, 7.13, 15.18], [0.0, 7.13, 17.01], [1.78, 8.91, 17.22], [0.0, 7.13, 19.41], [1.78, 8.91, 19.62], [1.78, 8.91, 21.45], [1.78, 8.91, 23.27], [0.0, 7.13, 23.48], [1.79, 8.91, 25.66], [-3.56, 3.56, 25.94], [0.06, 7.13, 27.62], [0.04, 7.16, 29.43], [1.65, 9.03, 29.81], [0.0, 10.69, 6.88], [-5.35, 5.35, 7.13], [-5.34, 5.35, 8.95], [-5.34, 5.34, 10.77], [0.0, 10.69, 10.97], [1.78, 12.47, 13.14], [-3.56, 7.13, 13.35], [0.0, 10.69, 15.18], [0.0, 10.69, 17.01], [1.78, 12.47, 17.22], [0.0, 10.69, 19.41], [1.78, 12.47, 19.62], [1.78, 12.47, 21.45], [-5.34, 5.34, 23.27], [0.0, 10.69, 23.48], [-5.34, 5.35, 25.66], [-3.56, 7.12, 25.89], [0.02, 10.76, 27.58], [-0.01, 10.75, 29.38], [-5.35, 5.35, 29.79], [3.56, 3.56, 6.88], [5.34, 5.35, 7.13], [5.35, 5.35, 8.95], [-1.78, 12.47, 10.77], [-3.56, 10.69, 10.97], [5.34, 5.34, 13.14], [7.13, 7.13, 13.35], [3.56, 3.56, 15.18], [3.56, 3.56, 17.01], [5.34, 5.34, 17.22], [3.56, 3.56, 19.41], [5.34, 5.34, 19.62], [5.34, 5.34, 21.45], [5.34, 5.34, 23.27], [3.56, 3.56, 23.48], [5.34, 5.35, 25.65], [-0.0, 14.25, 25.93], [3.53, 3.53, 27.57], [-3.57, 10.62, 29.37], [-1.91, 12.33, 29.76], [3.56, 7.13, 6.88], [-1.78, 1.78, 7.13], [-1.78, 1.78, 8.95], [-1.78, 1.78, 10.77], [3.56, 7.13, 10.97], [5.34, 8.91, 13.14], [0.0, 3.56, 13.35], [3.56, 7.13, 15.18], [3.56, 7.13, 17.01], [5.34, 8.91, 17.22], [3.56, 7.13, 19.41], [5.34, 8.91, 19.62], [5.34, 8.91, 21.45], [-1.78, 1.78, 23.27], [3.56, 7.13, 23.48], [5.34, 8.9, 25.7], [0.0, 3.55, 25.94], [3.52, 7.13, 27.77], [3.52, 7.1, 29.61], [5.3, 8.86, 29.83], [0.77, 10.09, 50.77], [-2.08, 8.67, 49.87], [-1.37, 10.8, 48.38], [0.05, 7.95, 48.38], [0.77, 10.09, 46.92], [-2.08, 8.66, 45.89], [0.78, 10.09, 44.01], [-2.08, 8.66, 42.95], [-1.36, 10.8, 41.47], [0.06, 7.95, 41.47], [0.78, 10.09, 39.98], [-2.08, 8.66, 38.92], [0.78, 10.09, 37.05], [-2.05, 8.73, 35.89], [-1.34, 10.79, 34.26], [0.05, 7.96, 34.35], [0.9, 10.06, 32.9], [-2.67, 7.58, 31.76], [5.05, 8.67, 50.77], [2.19, 7.24, 49.87], [2.9, 9.38, 48.38], [4.33, 6.53, 48.38], [5.04, 8.67, 46.92], [2.2, 7.24, 45.89], [5.05, 8.66, 44.01], [2.2, 7.24, 42.95], [2.91, 9.38, 41.47], [4.34, 6.53, 41.47], [5.05, 8.66, 39.98], [2.2, 7.24, 38.92], [5.05, 8.66, 37.05], [2.16, 7.22, 35.96], [2.88, 9.35, 34.57], [4.36, 6.47, 34.57], [5.12, 8.7, 33.15], [2.98, 7.2, 31.92], [-0.65, 5.82, 50.77], [-3.51, 4.39, 49.87], [-2.8, 6.53, 48.38], [-1.37, 3.68, 48.38], [-0.66, 5.82, 46.92], [-3.5, 4.39, 45.89], [-0.65, 5.81, 44.01], [-3.5, 4.39, 42.95], [-2.79, 6.53, 41.47], [-1.36, 3.68, 41.47], [-0.65, 5.81, 39.98], [-3.5, 4.39, 38.92], [-0.65, 5.81, 37.05], [-3.55, 4.38, 36.04], [-2.83, 6.52, 34.61], [-1.39, 3.71, 34.64], [-0.78, 5.76, 33.02], [-3.47, 3.89, 32.0], [3.62, 4.39, 50.77], [0.77, 2.97, 49.87], [1.48, 5.1, 48.38], [-4.22, 9.38, 48.38], [3.62, 4.39, 46.92], [0.78, 2.96, 45.89], [3.63, 4.39, 44.01], [0.78, 2.96, 42.95], [1.49, 5.1, 41.47], [-4.21, 9.38, 41.47], [3.63, 4.39, 39.98], [0.78, 2.96, 38.92], [3.63, 4.39, 37.05], [0.82, 3.04, 36.0], [1.48, 5.15, 34.43], [-4.19, 9.45, 34.42], [3.6, 4.47, 32.9], [0.29, 3.25, 31.99], [-4.93, 7.24, 50.77], [-0.66, 12.94, 49.87], [0.05, 0.83, 48.38], [1.48, 12.23, 48.38], [-4.93, 7.24, 46.92], [-0.65, 12.94, 45.89], [-4.92, 7.24, 44.01], [-0.65, 12.94, 42.95], [0.06, 0.83, 41.47], [1.49, 12.23, 41.47], [-4.92, 7.24, 39.98], [-0.65, 12.94, 38.92], [-4.92, 7.24, 37.05], [-0.64, 12.87, 35.97], [0.09, 0.86, 34.67], [1.48, 12.18, 34.46], [-5.0, 7.26, 33.13], [-0.33, 13.79, 31.91]], "largest_force_eV_per_A": 0.022}, "notes_on_the_results": {"warnings": ["The joined cell has rearranged, moving an atom of Na in NaMgAs by 1.2 Å, and another search could end elsewhere."]}, "run_times": ["structure search with the learned potential PET-MAD and D3 (250 atoms): 300 s on 16 vCPUs (AMD EPYC).", "r²SCAN+rVV10 potentials and edges of a bulk crystal in our DFT code, 2 runs (5 to 6 atoms): 4 to 7 s each on 16 vCPUs (AMD EPYC, Intel Xeon).", "HSE06 band edges of a bulk crystal in our DFT code, 2 runs (5 to 6 atoms): 6 to 12 s each on 16 vCPUs (AMD EPYC).", "r²SCAN+rVV10 relaxation of a slab in our DFT code, 3 runs (90 to 250 atoms): 79 to 1,104 s each on 16 vCPUs (Intel Xeon).", "r²SCAN+rVV10 single point of a slab in our DFT code, 3 runs (90 to 250 atoms): 31 to 847 s each on 16 vCPUs (Intel Xeon)."]}